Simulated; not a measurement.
{"formula": "Mg3TiPt2", "space_group": "Fd-3m", "property": "Bader charges", "method": {"name": "r²SCAN, with Bader's analysis of the density", "program": "our DFT code", "known_error": "In our tests on over 100 crystals, our DFT code's and VASP's mean charges of an element differed by 0.01 e in the median, and by about 0.3 e at most, in perchlorates, where our DFT code's match a calculation with all the electrons."}, "notes": ["A Bader charge is not an oxidation state: in a salt it's usually smaller, and in an alloy it also counts how the atoms share the space.", "Our own script averages the atoms' charges, and gives any maximum of the density on a bond between two like atoms of a non-metal or metalloid to those atoms.", "Electrons between the atoms, as in an electride, count as an atom's unless the density has a maximum there.", "The values leave out spin–orbit coupling."], "values": {"mean_charges_e": {"Mg": 1.48, "Ti": 1.48, "Pt": -2.97}, "mean_basin_volumes_Å3": {"Mg": 7.4, "Ti": 9.9, "Pt": 37.4}}, "structure": {"origin_choice": 2, "cell": {"a": 11.963}, "sites": [["Mg", "48f", 0.4308, 0.125, 0.125], ["Ti", "16c", 0, 0, 0], ["Pt", "32e", 0.2138, 0.2138, 0.2138]], "relaxed_in": "r²SCAN", "starting_structure": "a guess, made by putting other elements into another crystal's structure, and relaxing or resizing it with learned potentials"}, "ground_state": {"method": "r²SCAN", "program": "our DFT code", "energy_above_hull_meV_per_atom": 0, "magnetic_order": "none"}, "run_times": {"this_property": ["Our DFT code, r²SCAN single point with Bader charges (24 atoms, 6×6×6 k-mesh): 65 s on 4 vCPUs (Intel Xeon)."]}}